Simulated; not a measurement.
{"formula": "Sc5Ga2As2", "space_group": "Cmce", "property": "a calculation that gave no result", "of": {"calculation": "magnetocrystalline anisotropy", "settings": {"functional": "r2SCAN", "self-consistent": false}}, "method": {"name": "magnetocrystalline anisotropy, for the crystal as relaxed in r²SCAN", "program": "dft"}, "caution": "The crystal's structure or ground state is in some doubt; see the notes after the results.", "structure": {"cell": {"a": 13.852, "b": 7.206, "c": 7.217}, "sites": [["Sc", "4a", 0, 0, 0], ["Sc", "16g", 0.1376, 0.1698, 0.3346], ["Ga", "8f", 0, 0.1264, 0.6259], ["As", "8d", 0.202, 0, 0]], "relaxed_in": "r²SCAN", "starting_structure": "a guess, made by putting other elements into another crystal's structure, and relaxing or resizing it with learned potentials"}, "ground_state": {"method": "r²SCAN", "program": "dft", "energy_above_hull_meV_per_atom": 0, "magnetic_order": "ferromagnetic", "kind_of_order_is_decided_in_this_method": false}, "notes_on_the_results": {"notes": ["The anisotropy is not settled, since the spins' response to spin–orbit coupling could not be solved.", "The remaining notes are on the crystal's structure and ground state.", "The magnetic order is undecided, since the lowest states are too close to rank with confidence. DFT often gives a metal weak moments that the real one lacks, so this one's may not be real."]}, "run_times": {"this_calculation": ["r²SCAN single point with force-theorem magnetic anisotropy, stopped by an error (18 atoms, 5×5×5 k-mesh, spin-polarised): 65 s on 16 vCPUs (AMD EPYC)."]}}